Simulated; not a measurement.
{"title": "Ordered monolayers of R–PO(OH)₂ (R = 11-aminoundecyl) on bare monoclinic HfO₂(001)", "method": "Plane-wave PAW DFT in VASP 6.6.1, at 0 K with no vibrations. rev-vdW-DF2 relaxed the structures, and r²SCAN+rVV10, optB88-vdW and BEEF-vdW are single points on those. The three vdW-DFs use VASP's recommended PAW datasets at 500 eV, and r²SCAN+rVV10 harder ones at 600 eV. The single points have real-space projectors, a dipole correction and on a metal a finer mesh of k-points than the relaxations. Smearing is Gaussian, of 0.15 eV on a metal and otherwise 0.03, and energies are extrapolated to none. At each density, rigid molecules with extended chains were packed from random starts, the learned potential PET-MAD-S with D3 relaxed and varied the best of those, and DFT relaxed the lowest few. The free molecule is the lowest of up to four conformers, with its chain extended. A second search on the potential began from the lowest arrangements of the heads and their protons that it had found with ethyl tails.", "known_errors": "This kind of calculation missed our marks against measured monolayers, each of which was compared at its measured density, or else at the one with the lowest energy per molecule. For 33 layers the change of work function was off by 0.5 to 0.6 eV (69 to 87%, by the functional), mostly too negative, which is about as poor as guessing one value. Only 8 of those were measured from a clean face, and there rev-vdW-DF2 was off by 0.4 eV (56%). The tilts of 22 were off by 23° (109%), mostly too large. The thicknesses of 13 were off by 18%, and the densities of 18 by 19%, both mostly too small. The energies are unchecked. A second, harder search of 55 random layers found a packing over 0.1 eV lower for 3 of them, by up to 0.3 eV (16%). It moved their changes of work function, which depend strongly on the packing, by about 0.14 eV (12%) on average, and by up to 1.6 eV. Finer k-points moved 16 layers' energies by at most 0.02 eV (0.3% on average). The layer is a perfect crystal with at most three molecules in its cell, on a flat face. So small a cell can space the heads unevenly, which overstates a layer's crowding. A real layer has disordered chains, domains and pinholes, and may rebuild the face, as thiolates do on Cu, Ag and Au by binding adatoms. The search started from the stated form of the head, with acidic protons free to move, so another form may be lower. No barrier to forming the layer, or to its falling apart, was calculated. The energies leave out the entropy that a gas loses on binding, and any solvent, so they don't by themselves say which density forms. ", "face": {"name": "bare monoclinic HfO₂(001)", "made": "The slab was cut from the bulk crystal, with 4 trilayers, of which the lowest is held. Its back is bare and relaxed. It keeps the lattice constants of r²SCAN+rVV10, and was relaxed again in each layer's own cell.", "reference": "In some cells the clean face takes another form, which in rev-vdW-DF2 lowers its energy by 0.26 eV per nm², and changes its work function by +0.32 eV. The energies and changes of work function all count from that form, whose gain per area and vacuum level are from runs in one such cell."}, "molecule": {"formula": "C₁₁H₂₆NO₃P", "smiles": "OP(=O)(O)CCCCCCCCCCCN", "R": "11-aminoundecyl"}, "equation": "R–PO(OH)₂ → RPO₃H* + H*", "notation": "* marks what is on the face, and a negative energy is downhill from the clean face and the gas. The H* is on one of the face's anions. A tilt is from the face's normal, and the thickness runs from the clean face's highest atom to each molecule's highest, both other than H, and is averaged over the cell's molecules. The change of work function is that of the vacuum level over the face, against that under the slab. It leaves out band bending.", "layers": [{"molecules_per_nm²": 3.79, "area_per_molecule_Å²": 26.4, "molecules_in_the_cell": 1, "k_points": "3×3", "energy_of_the_equation_per_molecule_eV": {"rev-vdW-DF2": -4.29, "r²SCAN+rVV10": -4.68, "optB88-vdW": -4.85, "BEEF-vdW": -3.31}, "energy_per_area_in_rev-vdW-DF2_eV_per_nm²": -16.3, "change_of_work_function_eV": {"rev-vdW-DF2": -2.78, "r²SCAN+rVV10": -2.81, "optB88-vdW": -2.78, "BEEF-vdW": -2.71}, "tilt_of_each_tail_degrees": [49], "thickness_Å": 11.8, "gauche_bonds_within_the_cell's_tails": 0, "each_molecule's_bonds_to_the_face_Å": ["O–Hf 2.17, O–Hf 2.25, O–Hf 2.44"], "packings_relaxed_with_the_potential": 240, "DFT's_other_packings_above_it_eV_per_molecule": [0.05, 0.15, 0.37]}, {"molecules_per_nm²": 2.53, "area_per_molecule_Å²": 39.6, "molecules_in_the_cell": 2, "k_points": "2×3", "energy_of_the_equation_per_molecule_eV": {"rev-vdW-DF2": -4.49, "r²SCAN+rVV10": -4.98, "optB88-vdW": -4.99, "BEEF-vdW": -3.54}, "energy_per_area_in_rev-vdW-DF2_eV_per_nm²": -11.3, "change_of_work_function_eV": {"rev-vdW-DF2": -2.21, "r²SCAN+rVV10": -2.22, "optB88-vdW": -2.21, "BEEF-vdW": -2.13}, "tilt_of_each_tail_degrees": [63, 61], "thickness_Å": 8.8, "gauche_bonds_within_the_cell's_tails": 0, "each_molecule's_bonds_to_the_face_Å": ["O–Hf 2.13, O–Hf 2.17, O–Hf 2.31, O–Hf 2.33", "O–Hf 2.22, O–Hf 2.23, O–Hf 2.28, O–Hf 2.30"], "packings_relaxed_with_the_potential": 458, "DFT's_other_packings_above_it_eV_per_molecule": [0.06, 0.12, 0.47], "notes_on_the_results": {"doubts": ["Protons moved as it relaxed. In each cell the molecules have given 4 to the face, where by the equation they give 2. The values are of the relaxed structure.", "One of the face's O has moved by 2.8 Å under the layer, and the values include that change of the face."]}}], "between_the_densities": {"molecules_per_nm²_with_the_lowest_energy_per_molecule": {"rev-vdW-DF2": 2.53, "r²SCAN+rVV10": 2.53, "optB88-vdW": 2.53, "BEEF-vdW": 2.53}, "one_density_is_within_0.05_eV_of_the_lowest_in_every_method": true, "energy_of_each_added_molecule_eV": {"from 2.53 to 3.79 per nm²": {"rev-vdW-DF2": -3.9, "r²SCAN+rVV10": -4.1, "optB88-vdW": -4.6, "BEEF-vdW": -2.9}}, "note": "An added molecule's energy is a small difference between two layers, which magnifies their errors several times."}, "structure_of_one_layer": {"molecules_per_nm²": 3.79, "cell_Å": [[5.089, 0.0, 0.0], [0.0, 5.184, 0.0], [0.0, 0.0, 48.0]], "atoms_Å": ["O 4.04 3.69 1.00 held", "O 1.29 1.03 1.26 held", "Hf 2.81 4.95 1.89 held", "Hf 0.11 2.40 2.10 held", "O 1.55 3.67 2.67 held", "O 3.63 1.30 3.00 held", "O 3.94 3.97 3.57", "O 0.87 1.61 4.00", "Hf 2.48 2.81 4.46", "Hf 4.75 0.22 4.83", "O 1.25 4.19 5.28", "O 3.18 1.31 5.75", "O 3.61 3.85 6.16", "O 0.43 0.97 6.69", "Hf 2.08 4.96 7.10", "Hf 4.31 2.38 7.48", "O 0.86 3.55 7.92", "O 2.76 1.31 8.39", "O 3.19 3.96 8.79", "O -0.01 1.61 9.33", "Hf 1.66 2.75 9.73", "Hf 3.94 0.18 10.16", "O 0.51 4.22 10.58", "O 2.13 1.01 10.88", "O -0.68 1.28 11.97", "P -1.27 2.61 12.46", "O -2.03 3.43 11.34", "O -0.11 3.54 12.98", "C -2.31 2.39 13.90", "C -2.64 3.73 14.58", "C -3.61 3.58 15.75", "C -4.13 4.93 16.25", "C -5.08 4.82 17.44", "C -5.62 6.17 17.92", "C -6.56 6.05 19.13", "C -7.09 7.40 19.60", "C -8.04 7.29 20.80", "C -8.59 8.64 21.24", "C -9.54 8.54 22.43", "N -10.15 9.86 22.72", "H 0.35 3.93 12.15", "H -3.23 1.88 13.57", "H -1.77 1.71 14.59", "H -3.07 4.42 13.84", "H -1.70 4.20 14.93", "H -3.12 3.04 16.58", "H -4.47 2.96 15.43", "H -3.27 5.58 16.53", "H -4.64 5.45 15.41", "H -4.56 4.31 18.27", "H -5.93 4.16 17.17", "H -6.15 6.67 17.09", "H -4.77 6.83 18.18", "H -7.41 5.39 18.86", "H -6.03 5.55 19.96", "H -7.62 7.90 18.77", "H -6.25 8.06 19.86", "H -8.88 6.61 20.55", "H -7.50 6.81 21.64", "H -9.13 9.12 20.40", "H -7.75 9.32 21.50", "H -8.99 8.11 23.30", "H -10.36 7.84 22.19", "H -9.42 10.56 22.85", "H -10.70 9.82 23.58", "H 1.43 0.28 10.86"]}, "run_times": ["rev-vdW-DF2 relaxation of a molecule in VASP, with the learned potential PET-MAD-S choosing the steps, 4 runs (42 atoms): 250 to 518 s each on 32 vCPUs (AMD EPYC, Intel Xeon).", "single points of a molecule in VASP, in rev-vdW-DF2, optB88-vdW, BEEF-vdW (42 atoms): 497 s on 32 vCPUs (AMD EPYC).", "single points of a molecule in VASP, in r²SCAN+rVV10 (42 atoms): 528 s on 32 vCPUs (Intel Xeon).", "search over packings with the learned potential PET-MAD-S and D3, 11 runs (37 to 66 atoms): 171 to 590 s each on 16 vCPUs (AMD EPYC, Intel Xeon).", "rev-vdW-DF2 relaxation in VASP, with the learned potential PET-MAD-S choosing the steps, 10 runs (66 to 156 atoms): 245 to 2,081 s each on 32 vCPUs (AMD EPYC, Intel Xeon).", "rev-vdW-DF2 relaxation in VASP, with the learned potential PET-MAD-S choosing the steps, 2 runs (24 atoms): 178 to 532 s each on 16 vCPUs (AMD EPYC).", "single points in VASP, in rev-vdW-DF2, optB88-vdW, BEEF-vdW, 3 runs (66 to 156 atoms): 300 to 2,089 s each on 32 vCPUs (AMD EPYC, Intel Xeon).", "single points in VASP, in r²SCAN+rVV10, 4 runs (24 to 156 atoms): 299 to 2,623 s each on 32 vCPUs (AMD EPYC).", "single points in VASP, in rev-vdW-DF2, with spin, 2 runs (66 to 156 atoms): 237 to 1,787 s each on 32 vCPUs (AMD EPYC, Intel Xeon).", "single points in VASP, in rev-vdW-DF2, optB88-vdW, BEEF-vdW (24 atoms): 341 s on 16 vCPUs (AMD EPYC).", "search over packings with the learned potential PET-MAD-S and D3, 11 runs (98 to 156 atoms): 724 to 3,026 s each on 32 vCPUs (AMD EPYC, Intel Xeon)."]}